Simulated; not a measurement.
{"series": "Paramagnetic Cr on a cation's site, where that cation's formal charge and the defect's charge add to +2, with S = 2", "what_changes": "the host or the site, and with them perhaps the atom that holds the spin", "about": "These values are gathered from the members' own records, and the series may have further members that aren't given here. A pair of members is compared in the methods that have both. The methods disagree on it if two put it in opposite orders, each by more than any stated margin, and it's otherwise too close to tell if one is within that margin. Signs are counted likewise. A percentage is null where the mean size is within the margin. Agreement between methods doesn't show that they're right.", "quantities": [{"quantity": "the isotropic hyperfine coupling of ⁵³Cr, in MHz", "methods_and_checks": ["These are calculated by DFT in VASP, in HSE06, a dielectric-dependent PBE0, r²SCAN and PBEsol, all at HSE06's static structure, with no spin–orbit coupling. Even in the hybrids, a small isotropic part can be off by tens of per cent or more for that reason, as each record's tests on radicals show. Each cell has one k-point. For the same spin density a coupling goes as 1/S. Against measured couplings, HSE06's median error in size was 7% for nuclei other than transition-metal guests' own, which passed our check, and 39% for those, which missed it: d³ and d⁵ ions were too small, and the d⁷ and d⁸ ions of Co, Ni and Cu too large."], "members": [{"member": "Cr_Al(-1) in wurtzite AlN", "HSE06": 21.9, "PBEsol": 18.8}, {"member": "Cr_Al(-1) in α-Al₂O₃", "HSE06": 31.9, "DD-PBE0": 33.3, "PBEsol": 27.8}, {"member": "Cr_B(-1) in cubic BN", "note": "a core term was replaced from the other methods", "HSE06": 15.0, "DD-PBE0": 15.1, "PBEsol": 12.9}, {"member": "Cr_Ga(-1) in wurtzite GaN", "HSE06": 22.1, "DD-PBE0": 21.3, "PBEsol": 17.9}, {"member": "Cr_Ga(-1) in zinc-blende GaAs", "HSE06": 14.0, "DD-PBE0": 11.9, "PBEsol": 11.3}, {"member": "Cr_Ga(-1) in zinc-blende GaP", "HSE06": 14.6, "DD-PBE0": 12.9, "PBEsol": 11.9}, {"member": "Cr_Hf(-2) in Hf₀.₅Zr₀.₅O₂ in hafnia's polar orthorhombic form, with Hf and Zr in alternate (001) planes", "note": "a small coupling of Zr is rough", "HSE06": 26.0, "DD-PBE0": 25.1, "PBEsol": 20.4}, {"member": "Cr_Hf(-2) in monoclinic HfO₂", "HSE06": 17.9, "DD-PBE0": 17.3, "PBEsol": 11.8}, {"member": "Cr_In(-1) in zinc-blende InP", "HSE06": 15.7, "DD-PBE0": 13.6, "PBEsol": 12.3}, {"member": "Cr_La(-1) in hexagonal La₂O₃", "HSE06": 1.86, "DD-PBE0": 1.46, "PBEsol": -3.21}, {"member": "Cr_Mg(0) in rock-salt MgO", "note": "its own record has a further note; a core term was replaced from the other methods. The energy changes little in HSE06 as the spin is shared otherwise among its atoms, so a real centre may share it otherwise, or show an average.", "HSE06": 28.7, "DD-PBE0": 30.4, "PBEsol": 23.6}, {"member": "Cr_Si(-2) in orthorhombic Si₂N₂O", "HSE06": 24.5, "DD-PBE0": 25.8, "PBEsol": 19.6}, {"member": "Cr_Si(-2) in α-quartz SiO₂", "HSE06": 21.6, "DD-PBE0": 25.0, "r²SCAN": 15.0, "PBEsol": 15.4}, {"member": "Cr_Si(-2) in β-Si₃N₄", "HSE06": 22.9, "DD-PBE0": 23.1, "r²SCAN": 17.9, "PBEsol": 19.4}, {"member": "Cr_Zr(-2) in monoclinic ZrO₂", "note": "a small coupling of Zr is rough", "HSE06": 15.9, "DD-PBE0": 15.0, "r²SCAN": 8.88, "PBEsol": 9.77}]}, {"quantity": "the net spin in the space that is nearer to the guest than to any other atom, in electrons", "methods_and_checks": ["These are calculated by DFT in VASP, in HSE06, a dielectric-dependent PBE0, r²SCAN and PBEsol, all at HSE06's static structure, with no spin–orbit coupling. Even in the hybrids, a small isotropic part can be off by tens of per cent or more for that reason, as each record's tests on radicals show. Each cell has one k-point. For the same spin density a coupling goes as 1/S. Against measured couplings, HSE06's median error in size was 7% for nuclei other than transition-metal guests' own, which passed our check, and 39% for those, which missed it: d³ and d⁵ ions were too small, and the d⁷ and d⁸ ions of Co, Ni and Cu too large."], "members": [{"member": "Cr_Al(-1) in wurtzite AlN", "HSE06": 3.579, "DD-PBE0": 3.57, "r²SCAN": 3.515, "PBEsol": 3.399}, {"member": "Cr_Al(-1) in α-Al₂O₃", "HSE06": 3.636, "DD-PBE0": 3.65, "r²SCAN": 3.611, "PBEsol": 3.547}, {"member": "Cr_B(-1) in cubic BN", "note": "a core term was replaced from the other methods", "HSE06": 3.278, "DD-PBE0": 3.258, "r²SCAN": 3.157, "PBEsol": 2.98}, {"member": "Cr_Ga(-1) in wurtzite GaN", "HSE06": 3.614, "DD-PBE0": 3.582, "r²SCAN": 3.539, "PBEsol": 3.411}, {"member": "Cr_Ga(-1) in zinc-blende GaAs", "HSE06": 3.912, "DD-PBE0": 3.818, "r²SCAN": 3.851, "PBEsol": 3.704}, {"member": "Cr_Ga(-1) in zinc-blende GaP", "HSE06": 3.784, "DD-PBE0": 3.686, "r²SCAN": 3.691, "PBEsol": 3.536}, {"member": "Cr_Hf(-2) in Hf₀.₅Zr₀.₅O₂ in hafnia's polar orthorhombic form, with Hf and Zr in alternate (001) planes", "note": "a small coupling of Zr is rough", "HSE06": 3.725, "DD-PBE0": 3.711, "r²SCAN": 3.681, "PBEsol": 3.603}, {"member": "Cr_Hf(-2) in monoclinic HfO₂", "HSE06": 3.712, "DD-PBE0": 3.703, "r²SCAN": 3.668, "PBEsol": 3.593}, {"member": "Cr_In(-1) in zinc-blende InP", "HSE06": 3.85, "DD-PBE0": 3.772, "r²SCAN": 3.787, "PBEsol": 3.644}, {"member": "Cr_La(-1) in hexagonal La₂O₃", "HSE06": 3.734, "DD-PBE0": 3.723, "r²SCAN": 3.679, "PBEsol": 3.596}, {"member": "Cr_Mg(0) in rock-salt MgO", "note": "its own record has a further note; a core term was replaced from the other methods. The energy changes little in HSE06 as the spin is shared otherwise among its atoms, so a real centre may share it otherwise, or show an average.", "HSE06": 3.661, "DD-PBE0": 3.677, "r²SCAN": 3.638, "PBEsol": 3.554}, {"member": "Cr_Si(-2) in orthorhombic Si₂N₂O", "HSE06": 3.615, "DD-PBE0": 3.633, "r²SCAN": 3.561, "PBEsol": 3.475}, {"member": "Cr_Si(-2) in α-quartz SiO₂", "HSE06": 3.679, "DD-PBE0": 3.713, "r²SCAN": 3.635, "PBEsol": 3.573}, {"member": "Cr_Si(-2) in β-Si₃N₄", "HSE06": 3.498, "DD-PBE0": 3.495, "r²SCAN": 3.421, "PBEsol": 3.3}, {"member": "Cr_Zr(-2) in monoclinic ZrO₂", "note": "a small coupling of Zr is rough", "HSE06": 3.713, "DD-PBE0": 3.697, "r²SCAN": 3.661, "PBEsol": 3.578}], "agreement": {"margin": 0.02, "all methods": {"on_each_member's_sign": {"agree": 15, "disagree": 0}, "on_each_pair's_order": {"agree": 82, "disagree": 5, "too_close_to_tell": 18}}, "DD-PBE0 against HSE06": {"on_each_member's_sign": {"agree": 15, "disagree": 0}, "on_each_pair's_order": {"agree": 85, "disagree": 3, "too_close_to_tell": 17}, "mean_difference": -0.0201, "mean_absolute_difference_as_percent_of_the_mean_size": 0.8, "mean_absolute_difference_in_changes_between_members_as_percent_of_their_mean_size": 27.0}, "r²SCAN against HSE06": {"on_each_member's_sign": {"agree": 15, "disagree": 0}, "on_each_pair's_order": {"agree": 95, "disagree": 0}, "mean_difference": -0.0597, "mean_absolute_difference_as_percent_of_the_mean_size": 1.6, "mean_absolute_difference_in_changes_between_members_as_percent_of_their_mean_size": 17.1}, "PBEsol against HSE06": {"on_each_member's_sign": {"agree": 15, "disagree": 0}, "on_each_pair's_order": {"agree": 86, "disagree": 5, "too_close_to_tell": 14}, "mean_difference": -0.166, "mean_absolute_difference_as_percent_of_the_mean_size": 4.5, "mean_absolute_difference_in_changes_between_members_as_percent_of_their_mean_size": 41.7}}}]}